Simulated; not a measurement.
{"series": "Wet etching of GeH₂(GeH₃)–GeH₃ by water", "what_changes": "the number of explicit waters", "about": "These values are gathered from the members' own records, and the series may have further members that aren't given here. A pair of members is compared in the methods that have both. The methods disagree on it if two put it in opposite orders, each by more than any stated margin, and it's otherwise too close to tell if one is within that margin. Signs are counted likewise. A percentage is null where the mean size is within the margin. Agreement between methods doesn't show that they're right.", "quantities": [{"quantity": "the free-energy barrier at 25 °C, in kJ/mol, as the largest rise from the separate reactants, their complex or an intermediate", "methods_and_checks": ["Each cluster is a free molecule, whose name gives the bond that breaks after a dash, or as atoms 1 and 2 of its SMILES, and one step's rate isn't a film's etch rate. The functionals' values are def2-TZVPD single points by PySCF 2.15.1, in SMD water unless another continuum is named, on B3LYP-D4's structures, which a learned potential proposed, and with B3LYP-D4's vibrations. Any CCSD(T) is Psi4 1.11's DLPNO, with MP2's correction to the basis limit and ωB97M-V's solvation. The separate reactants are the cluster alone, and the etchant with its waters, each at 1 mol/L but for water, which is pure. Every method's barrier is along the path whose top is the lowest found by ωB97M-V, though it may start from a minimum beside that path, and every method's highest free energy is on that same path, which needn't be the lowest by the other methods. These calculations missed their check against measurements. ωB97M-V's barriers are 13 kJ/mol (17%) off on average for molecules in water, and order 49 of 53 clearly different pairs rightly, but its differences are about as far off as the measured ones are large. Against films' etch rates it's 27 kJ/mol (30%) off for Si, Ge and their compounds, and 44 (54%) too low for metals' oxides. It orders only 24 of 35 clear pairs of films rightly, and wrongly makes nitride faster than silica in dilute HF, and Ge slower than Si in H₂O₂."], "members": [{"member": "no further water molecules", "note": "Direct.", "ωB97M-V": 197.8, "PBE0-D3(BJ)": 195.7, "r²SCAN-D4": 192.9, "LC-ωPBE-D3(BJ)": 218.2, "CCSD(T)": 211.8, "ωB97M-V in C-PCM": 201.8}, {"member": "1 further water molecule", "note": "Direct. Its record lists a doubt.", "ωB97M-V": 191.4, "PBE0-D3(BJ)": 186.7, "r²SCAN-D4": 183.2, "LC-ωPBE-D3(BJ)": 209.0, "ωB97M-V in C-PCM": 192.0}, {"member": "2 further water molecules", "note": "Direct.", "ωB97M-V": 175.5, "PBE0-D3(BJ)": 174.6, "r²SCAN-D4": 168.1, "LC-ωPBE-D3(BJ)": 191.8, "ωB97M-V in C-PCM": 194.2}, {"member": "3 further water molecules", "note": "Direct. Its record lists a doubt.", "ωB97M-V": 168.8, "PBE0-D3(BJ)": 172.8, "r²SCAN-D4": 170.7, "LC-ωPBE-D3(BJ)": 185.7, "CCSD(T)": 183.8, "ωB97M-V in C-PCM": 192.1}, {"member": "4 further water molecules", "note": "Direct.", "ωB97M-V": 171.7, "PBE0-D3(BJ)": 165.8, "r²SCAN-D4": 160.5, "LC-ωPBE-D3(BJ)": 181.0, "ωB97M-V in C-PCM": 187.5}, {"member": "6 further water molecules", "note": "Direct. Its record lists a doubt.", "ωB97M-V": 160.3, "PBE0-D3(BJ)": 161.5, "r²SCAN-D4": 158.3, "LC-ωPBE-D3(BJ)": 173.4, "ωB97M-V in C-PCM": 177.6}], "agreement": {"margin": 4.0, "all methods": {"on_each_member's_sign": {"agree": 6, "disagree": 0}, "on_each_pair's_order": {"agree": 9, "disagree": 0, "too_close_to_tell": 6}}, "PBE0-D3(BJ) against ωB97M-V": {"on_each_member's_sign": {"agree": 6, "disagree": 0}, "on_each_pair's_order": {"agree": 12, "disagree": 0, "too_close_to_tell": 3}, "mean_difference": -1.4, "mean_absolute_difference_as_percent_of_the_mean_size": 1.8, "mean_absolute_difference_in_changes_between_members_as_percent_of_their_mean_size": 26.4}, "r²SCAN-D4 against ωB97M-V": {"on_each_member's_sign": {"agree": 6, "disagree": 0}, "on_each_pair's_order": {"agree": 11, "disagree": 0, "too_close_to_tell": 4}, "mean_difference": -5.3, "mean_absolute_difference_as_percent_of_the_mean_size": 3.3, "mean_absolute_difference_in_changes_between_members_as_percent_of_their_mean_size": 33.4}, "LC-ωPBE-D3(BJ) against ωB97M-V": {"on_each_member's_sign": {"agree": 6, "disagree": 0}, "on_each_pair's_order": {"agree": 13, "disagree": 0, "too_close_to_tell": 2}, "mean_difference": 15.6, "mean_absolute_difference_as_percent_of_the_mean_size": 8.8, "mean_absolute_difference_in_changes_between_members_as_percent_of_their_mean_size": 26.9}, "ωB97M-V in C-PCM against ωB97M-V": {"on_each_member's_sign": {"agree": 6, "disagree": 0}, "on_each_pair's_order": {"agree": 10, "disagree": 0, "too_close_to_tell": 5}, "mean_difference": 13.3, "mean_absolute_difference_as_percent_of_the_mean_size": 7.5, "mean_absolute_difference_in_changes_between_members_as_percent_of_their_mean_size": 61.4}, "CCSD(T) against ωB97M-V": {"on_each_member's_sign": {"agree": 2, "disagree": 0}, "on_each_pair's_order": {"agree": 1, "disagree": 0}, "mean_difference": 14.5, "mean_absolute_difference_as_percent_of_the_mean_size": 7.9, "mean_absolute_difference_in_changes_between_members_as_percent_of_their_mean_size": 3.4}}}, {"quantity": "the path's highest free energy above the separate reactants at 25 °C, in kJ/mol", "methods_and_checks": ["Each cluster is a free molecule, whose name gives the bond that breaks after a dash, or as atoms 1 and 2 of its SMILES, and one step's rate isn't a film's etch rate. The functionals' values are def2-TZVPD single points by PySCF 2.15.1, in SMD water unless another continuum is named, on B3LYP-D4's structures, which a learned potential proposed, and with B3LYP-D4's vibrations. Any CCSD(T) is Psi4 1.11's DLPNO, with MP2's correction to the basis limit and ωB97M-V's solvation. The separate reactants are the cluster alone, and the etchant with its waters, each at 1 mol/L but for water, which is pure. Every method's barrier is along the path whose top is the lowest found by ωB97M-V, though it may start from a minimum beside that path, and every method's highest free energy is on that same path, which needn't be the lowest by the other methods. These calculations missed their check against measurements. ωB97M-V's barriers are 13 kJ/mol (17%) off on average for molecules in water, and order 49 of 53 clearly different pairs rightly, but its differences are about as far off as the measured ones are large. Against films' etch rates it's 27 kJ/mol (30%) off for Si, Ge and their compounds, and 44 (54%) too low for metals' oxides. It orders only 24 of 35 clear pairs of films rightly, and wrongly makes nitride faster than silica in dilute HF, and Ge slower than Si in H₂O₂."], "members": [{"member": "no further water molecules", "ωB97M-V": 197.8, "PBE0-D3(BJ)": 195.7, "r²SCAN-D4": 192.9, "LC-ωPBE-D3(BJ)": 218.2, "CCSD(T)": 211.8, "ωB97M-V in C-PCM": 201.8}, {"member": "1 further water molecule", "ωB97M-V": 191.4, "PBE0-D3(BJ)": 186.7, "r²SCAN-D4": 183.2, "LC-ωPBE-D3(BJ)": 209.0, "ωB97M-V in C-PCM": 192.0}, {"member": "2 further water molecules", "ωB97M-V": 175.5, "PBE0-D3(BJ)": 174.6, "r²SCAN-D4": 168.1, "LC-ωPBE-D3(BJ)": 191.8, "ωB97M-V in C-PCM": 194.2}, {"member": "3 further water molecules", "ωB97M-V": 168.8, "PBE0-D3(BJ)": 172.8, "r²SCAN-D4": 170.7, "LC-ωPBE-D3(BJ)": 185.7, "CCSD(T)": 183.8, "ωB97M-V in C-PCM": 192.1}, {"member": "4 further water molecules", "ωB97M-V": 171.7, "PBE0-D3(BJ)": 165.8, "r²SCAN-D4": 160.5, "LC-ωPBE-D3(BJ)": 181.0, "ωB97M-V in C-PCM": 187.5}, {"member": "6 further water molecules", "ωB97M-V": 160.3, "PBE0-D3(BJ)": 161.5, "r²SCAN-D4": 158.3, "LC-ωPBE-D3(BJ)": 173.4, "ωB97M-V in C-PCM": 177.6}], "agreement": {"margin": 4.0, "all methods": {"on_each_member's_sign": {"agree": 6, "disagree": 0}, "on_each_pair's_order": {"agree": 9, "disagree": 0, "too_close_to_tell": 6}}, "PBE0-D3(BJ) against ωB97M-V": {"on_each_member's_sign": {"agree": 6, "disagree": 0}, "on_each_pair's_order": {"agree": 12, "disagree": 0, "too_close_to_tell": 3}, "mean_difference": -1.4, "mean_absolute_difference_as_percent_of_the_mean_size": 1.8, "mean_absolute_difference_in_changes_between_members_as_percent_of_their_mean_size": 26.4}, "r²SCAN-D4 against ωB97M-V": {"on_each_member's_sign": {"agree": 6, "disagree": 0}, "on_each_pair's_order": {"agree": 11, "disagree": 0, "too_close_to_tell": 4}, "mean_difference": -5.3, "mean_absolute_difference_as_percent_of_the_mean_size": 3.3, "mean_absolute_difference_in_changes_between_members_as_percent_of_their_mean_size": 33.4}, "LC-ωPBE-D3(BJ) against ωB97M-V": {"on_each_member's_sign": {"agree": 6, "disagree": 0}, "on_each_pair's_order": {"agree": 13, "disagree": 0, "too_close_to_tell": 2}, "mean_difference": 15.6, "mean_absolute_difference_as_percent_of_the_mean_size": 8.8, "mean_absolute_difference_in_changes_between_members_as_percent_of_their_mean_size": 26.9}, "ωB97M-V in C-PCM against ωB97M-V": {"on_each_member's_sign": {"agree": 6, "disagree": 0}, "on_each_pair's_order": {"agree": 10, "disagree": 0, "too_close_to_tell": 5}, "mean_difference": 13.3, "mean_absolute_difference_as_percent_of_the_mean_size": 7.5, "mean_absolute_difference_in_changes_between_members_as_percent_of_their_mean_size": 61.4}, "CCSD(T) against ωB97M-V": {"on_each_member's_sign": {"agree": 2, "disagree": 0}, "on_each_pair's_order": {"agree": 1, "disagree": 0}, "mean_difference": 14.5, "mean_absolute_difference_as_percent_of_the_mean_size": 7.9, "mean_absolute_difference_in_changes_between_members_as_percent_of_their_mean_size": 3.4}}}]}